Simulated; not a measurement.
{"material": "I4₁/a BaWO₄(001) on Pnma LaInO₃(100)", "family": "junctions of semiconductors and insulators", "design": {"substrate": "LaInO3", "film": "BaWO4", "fit": 1}, "method": "One abrupt interface between two stoichiometric slabs in vacuum, at 0 K, with the film strained to the substrate. Indices are on the axes of each space group's standard setting. Each crystal was relaxed beforehand in r²SCAN+rVV10 in VASP. The learned potential PET-MAD ranked its faces and endings, and with D3 chose the arrangement, and but for magnetic metals and some other magnets set the film's thinning and inner displacements and each slab's far face, which DFT holds as they are. r²SCAN+rVV10 in our DFT code (PAW, 480 eV, dipole correction) relaxed up to 6 Å on each side of the interface, and the same atoms of each slab alone, for up to three pairs of endings. The values are those of the pair with the highest work of separation less the cost of its two cuts, which is the potential's less what the bare slabs gain in DFT. Band edges are those of the unstrained bulk crystals in HSE06, plus any spin–orbit shift from r²SCAN in VASP, lined up by the atoms' potentials in each slab's middle, and followed to the interface along any field there.", "check_against_measurements": {"summary": "The valence offsets were compared with published measurements on 103 pairs, whatever face was measured, and the conduction offsets on 40, many of them derived from measured gaps. They were 0.91 and 0.93 eV off (root mean square). Half of the valence offsets were within 0.38 eV, but 19 missed by over 1 eV, and the worst by 3.9 eV. Sorted afterwards, those with a face that is said to be made neutral by a partly filled plane, or with a warning of a field, did no better than predicting no change, and those with a gap of over 6 eV were about 1.2 eV off. The work and the dipole are unchecked. About a fifth of the library was added after this comparison: most of its magnets, ordered alloys and semimetals, every crystal of over 24 atoms, and those with Pr, Nd or a noble gas.", "properties": {"valence offset": {"bar": "missed, with a mean error in a change of 0.92 eV, against a bar of 0.35 and 1.76 for predicting no change", "least_change_taken_as_resolved": "0.95 eV"}, "conduction offset": {"bar": "missed, with a mean error in a change of 0.70 eV, against a bar of 0.35 and 1.42 for predicting no change", "least_change_taken_as_resolved": "0.95 eV"}}}, "known_limit": "Our DFT code often warns that a k-mesh, which is shifted off Γ, lacks the crystal's symmetry. For 107 bulk crystals with that warning, the HSE06 gaps were within 0.1 eV of VASP's. Its effect on the slabs is untested.", "warnings": ["Nothing tests how far the two crystals would react in time, or whether this interface could be grown. Other faces, endings or oxygen contents can give very different values."], "caution": "Some of these results are doubtful; see the notes after them.", "substrate": {"formula": "LaInO3", "space_group": "Pnma", "lattice_lengths_A": [5.941, 8.227, 5.723], "face": "(100)", "cells_in_the_ending": 1, "outer_planes_before_relaxing": "O₂, LaO at 0.9 Å, In₂O at 1.3 Å, La at 1.5 Å", "on_the_relaxed_bare_face": "each element's outermost atom lies at a depth of 0.0 Å for O, 0.7 Å for La and 0.9 Å for In", "hse06_gap_eV": 4.35, "r2scan_rvv10_gap_without_spin_orbit_coupling_eV": 3.51, "spin_orbit_coupling_included": true, "bare_ionisation_energy_eV": 6.87, "bare_electron_affinity_eV": 2.52}, "film": {"formula": "BaWO4", "space_group": "I4_1/a", "lattice_lengths_A": [5.609, 5.609, 12.56], "face": "(001)", "cells_in_the_ending": 1, "outer_planes_before_relaxing": "O₂, BaW at 1.0 Å, O₂ at 2.0 Å", "on_the_relaxed_bare_face": "each element's outermost atom lies at a depth of 0.0 Å for O, 0.9 Å for Ba and 1.0 Å for W", "note": "The lattice lengths are the unstrained crystal's, and the bare levels the strained film's.", "hse06_gap_eV": 6.22, "r2scan_rvv10_gap_without_spin_orbit_coupling_eV": 5.19, "spin_orbit_coupling_included": true, "bare_ionisation_energy_eV": 8.05, "bare_electron_affinity_eV": 1.83}, "fit": "3 cells of BaWO₄(001) on 2 of LaInO₃(100), with [100] along [001], in 94.2 Å² and 248 atoms; the film is strained by +2.0% and −2.2% in the plane and +0.1% along its normal", "values": {"valence_offset_eV": -1.47, "conduction_offset_eV": 0.39, "work_of_separation_J_per_m2": 0.87, "shortest_distance_across_A": 2.36, "interface_dipole_eV": -0.3, "alignment": "straddling (type I), with the lower conduction edge in LaInO₃ and the higher valence edge in LaInO₃"}, "standard_errors": {}, "definitions": {"valence_offset_eV": "The film's valence edge less the substrate's.", "conduction_offset_eV": "The film's conduction edge less the substrate's.", "work_of_separation_J_per_m2": "The energy to part the interface into two relaxed slabs, with the film still strained.", "shortest_distance_across_A": "The shortest distance between an atom of the substrate and one of the film.", "interface_dipole_eV": "How far joining raises the film's levels against the substrate's, from where a common vacuum level puts them."}, "search": ["the learned potential PET-MAD, with D3's dispersion, relaxed 32 placings, and has a work of separation of 0.91 J/m² for this one", "LaInO₃ ends, before relaxing and in one cell of its face, in O₂, LaO at 0.9 Å, In₂O at 1.3 Å, La at 1.5 Å", "BaWO₄ ends, before relaxing and in one cell of its face, in O₂, BaW at 1.0 Å, O₂ at 2.0 Å"], "other_endings": [], "bonding": "shortest distance across 2.36 Å (O–In, the film's atom first); contacts within 1.17 times their covalent radii and 0.7 Å of both atoms' shortest: O–In 3.2 per nm² at 2.36–2.43 Å, O–La 4.2 per nm² at 2.53–3.06 Å, Ba–O 4.2 per nm² at 2.55–2.83 Å", "structure": {"cell_A": [[5.723, 0.0, 0.0], [0.0, 16.454, 0.0], [0.0, 0.0, 51.84]], "symbols": "O O La O In In O La O O O O La O In In O La O O O O La O In In O La O O O O La O In In O La O O O O La O In In O La O O O O La O In In O La O O O O La O In In O La O O O O La O In In O La O O O O La O In In O La O O O O La O In In O La O O O O La O In In O La O O O O La O In In O La O O O O La O In In O La O O O O La O In In O La O O O O Ba W O O O O Ba W O O O O Ba W O O O O Ba W O O O O Ba W O O O O Ba W O O O O Ba W O O O O Ba W O O O O Ba W O O O O Ba W O O O O Ba W O O O O Ba W O O O O Ba W O O O O Ba W O O O O Ba W O O O O Ba W O O O O Ba W O O O O Ba W O O", "substrate_atoms": 140, "positions_from_the_learned_potential_A": [[3.78, 3.97, 6.52], [3.78, 0.14, 6.52], [3.01, 6.17, 7.18], [0.65, 2.06, 7.11], [5.64, 0.11, 7.46], [5.64, 4.0, 7.46], [5.31, 6.17, 7.55], [2.93, 2.06, 7.59], [1.69, 4.6, 8.53], [1.69, 7.74, 8.53], [4.66, 3.68, 9.31], [4.66, 0.43, 9.31], [0.12, 6.17, 10.01], [2.22, 2.06, 10.05], [2.84, 0.02, 10.35], [2.84, 4.09, 10.35], [3.46, 6.17, 10.52], [5.64, 2.06, 10.72], [1.12, 4.61, 11.55], [1.12, 7.73, 11.55], [3.98, 3.62, 12.16], [3.98, 0.5, 12.16], [2.77, 6.17, 13.02], [0.65, 2.06, 13.07], [0.0, 0.0, 13.34], [0.0, 4.11, 13.34], [5.07, 6.17, 13.61], [2.95, 2.06, 13.66], [1.74, 4.61, 14.52], [1.74, 7.73, 14.52], [4.6, 3.62, 15.13], [4.6, 0.5, 15.13], [0.09, 6.17, 15.99], [2.21, 2.06, 16.04], [2.86, 0.0, 16.31], [2.86, 4.11, 16.31], [3.52, 6.17, 16.58], [5.63, 2.06, 16.63], [1.12, 4.61, 17.49], [1.12, 7.73, 17.49], [3.98, 3.62, 18.1], [3.98, 0.5, 18.1], [2.77, 6.17, 18.96], [0.65, 2.06, 19.01], [0.0, 0.0, 19.28], [0.0, 4.11, 19.28], [5.07, 6.17, 19.55], [2.95, 2.06, 19.6], [1.74, 4.61, 20.46], [1.74, 7.73, 20.46], [4.59, 3.63, 21.07], [4.59, 0.55, 21.02], [0.08, 6.13, 21.93], [2.25, 2.07, 22.09], [2.89, 0.0, 22.23], [2.88, 4.14, 22.3], [3.5, 6.18, 22.62], [5.62, 2.05, 22.66], [1.09, 4.53, 23.39], [1.02, 7.81, 23.26], [4.08, 3.6, 24.1], [4.1, 0.43, 24.0], [2.78, 6.13, 25.12], [0.44, 1.97, 25.16], [0.13, 16.3, 25.28], [0.08, 4.17, 25.28], [5.09, 6.21, 25.45], [2.81, 1.92, 25.38], [1.99, 4.13, 26.16], [1.8, 8.14, 26.15], [3.78, 12.2, 6.52], [3.78, 8.37, 6.52], [3.01, 14.4, 7.18], [0.65, 10.28, 7.11], [5.64, 8.34, 7.46], [5.64, 12.23, 7.46], [5.31, 14.39, 7.55], [2.93, 10.29, 7.59], [1.69, 12.82, 8.53], [1.69, 15.97, 8.53], [4.66, 11.9, 9.31], [4.66, 8.66, 9.31], [0.12, 14.4, 10.01], [2.22, 10.28, 10.05], [2.84, 8.25, 10.35], [2.84, 12.32, 10.35], [3.46, 14.4, 10.52], [5.64, 10.28, 10.72], [1.12, 12.84, 11.55], [1.12, 15.96, 11.55], [3.98, 11.84, 12.16], [3.98, 8.72, 12.16], [2.77, 14.4, 13.02], [0.65, 10.28, 13.07], [0.0, 8.23, 13.34], [0.0, 12.34, 13.34], [5.07, 14.4, 13.61], [2.95, 10.28, 13.66], [1.74, 12.84, 14.52], [1.74, 15.96, 14.52], [4.6, 11.84, 15.13], [4.6, 8.72, 15.13], [0.09, 14.4, 15.99], [2.21, 10.28, 16.04], [2.86, 8.23, 16.31], [2.86, 12.34, 16.31], [3.52, 14.4, 16.58], [5.63, 10.28, 16.63], [1.12, 12.84, 17.49], [1.12, 15.96, 17.49], [3.98, 11.84, 18.1], [3.98, 8.72, 18.1], [2.77, 14.4, 18.96], [0.65, 10.28, 19.01], [0.0, 8.23, 19.28], [0.0, 12.34, 19.28], [5.07, 14.4, 19.55], [2.95, 10.28, 19.6], [1.74, 12.84, 20.46], [1.74, 15.96, 20.46], [4.56, 11.82, 21.01], [4.56, 8.72, 21.05], [0.1, 14.43, 21.91], [2.22, 10.27, 21.99], [2.87, 8.21, 22.29], [2.85, 12.33, 22.22], [3.5, 14.39, 22.38], [5.6, 10.3, 22.55], [1.03, 12.77, 23.28], [1.12, 16.03, 23.35], [3.93, 11.89, 24.04], [3.93, 8.77, 24.13], [2.81, 14.37, 24.78], [0.46, 10.33, 24.9], [0.02, 8.18, 25.06], [5.7, 12.43, 25.16], [5.04, 14.39, 25.41], [2.68, 10.44, 25.52], [1.79, 12.73, 26.16], [2.07, 16.05, 26.13], [2.9, 15.97, 45.32], [0.44, 1.08, 45.32], [4.54, 3.06, 44.38], [1.68, 0.31, 44.32], [0.87, 15.48, 43.36], [2.49, 1.61, 43.38], [5.26, 1.6, 42.2], [3.82, 15.48, 42.21], [1.68, 3.05, 41.24], [4.55, 0.31, 41.21], [3.23, 1.01, 40.22], [0.13, 16.06, 40.22], [0.13, 2.35, 39.12], [3.23, 14.72, 39.11], [1.68, 0.31, 38.09], [4.54, 3.05, 38.12], [3.81, 1.8, 37.09], [5.28, 15.27, 37.09], [2.42, 15.27, 35.96], [0.94, 1.8, 35.96], [4.54, 0.31, 34.96], [1.68, 3.05, 34.93], [0.37, 14.72, 33.93], [2.99, 2.35, 33.93], [2.99, 16.06, 32.83], [0.37, 1.01, 32.83], [4.53, 3.03, 31.92], [1.67, 0.29, 31.83], [0.95, 15.46, 30.83], [2.43, 1.54, 30.8], [5.36, 1.56, 29.86], [3.62, 15.58, 29.56], [1.53, 3.17, 28.73], [4.4, 0.52, 28.78], [3.35, 1.59, 27.81], [5.54, 16.29, 27.62], [2.9, 10.49, 45.32], [0.44, 12.05, 45.32], [4.54, 14.03, 44.38], [1.68, 11.28, 44.32], [0.87, 9.99, 43.36], [2.49, 12.58, 43.38], [5.26, 12.57, 42.2], [3.82, 10.0, 42.21], [1.68, 14.02, 41.24], [4.55, 11.28, 41.21], [3.23, 11.98, 40.22], [0.13, 10.57, 40.22], [0.13, 13.31, 39.12], [3.23, 9.23, 39.11], [1.68, 11.28, 38.09], [4.54, 14.02, 38.12], [3.81, 12.77, 37.09], [5.28, 9.78, 37.09], [2.42, 9.78, 35.96], [0.94, 12.77, 35.96], [4.54, 11.27, 34.96], [1.68, 14.02, 34.93], [0.37, 9.23, 33.93], [2.99, 13.31, 33.93], [2.99, 10.57, 32.83], [0.37, 11.98, 32.83], [4.52, 14.02, 31.78], [1.69, 11.3, 31.84], [0.98, 10.01, 30.82], [2.37, 12.56, 30.79], [5.29, 12.62, 29.52], [4.25, 9.77, 29.23], [1.6, 14.21, 28.39], [5.16, 11.15, 28.54], [4.36, 11.62, 27.01], [1.06, 10.68, 28.0], [2.9, 5.0, 45.32], [0.44, 6.57, 45.32], [4.54, 8.54, 44.38], [1.68, 5.79, 44.32], [0.87, 4.51, 43.36], [2.49, 7.1, 43.38], [5.26, 7.09, 42.2], [3.82, 4.51, 42.21], [1.68, 8.54, 41.24], [4.55, 5.79, 41.21], [3.23, 6.49, 40.22], [0.13, 5.09, 40.22], [0.13, 7.83, 39.12], [3.23, 3.75, 39.11], [1.68, 5.79, 38.09], [4.54, 8.53, 38.12], [3.81, 7.28, 37.09], [5.28, 4.3, 37.09], [2.42, 4.3, 35.96], [0.94, 7.28, 35.96], [4.54, 5.79, 34.96], [1.68, 8.53, 34.93], [0.37, 3.75, 33.93], [2.99, 7.83, 33.93], [2.99, 5.09, 32.83], [0.37, 6.49, 32.83], [4.58, 8.54, 31.81], [1.68, 5.78, 31.87], [0.9, 4.52, 30.87], [2.43, 7.08, 30.9], [5.4, 6.75, 29.3], [3.64, 4.51, 29.88], [1.76, 8.31, 28.73], [4.37, 5.48, 28.6], [3.03, 6.23, 27.74], [5.16, 4.27, 27.53]], "relaxed_positions_A": [[3.78, 3.97, 6.52], [3.78, 0.14, 6.52], [3.01, 6.17, 7.18], [0.65, 2.06, 7.11], [5.64, 0.11, 7.46], [5.64, 4.0, 7.46], [5.31, 6.17, 7.55], [2.93, 2.06, 7.59], [1.69, 4.6, 8.53], [1.69, 7.74, 8.53], [4.66, 3.68, 9.31], [4.66, 0.43, 9.31], [0.12, 6.17, 10.01], [2.22, 2.06, 10.05], [2.84, 0.02, 10.35], [2.84, 4.09, 10.35], [3.46, 6.17, 10.52], [5.64, 2.06, 10.72], [1.12, 4.61, 11.55], [1.12, 7.73, 11.55], [3.98, 3.62, 12.16], [3.98, 0.5, 12.16], [2.77, 6.17, 13.02], [0.65, 2.06, 13.07], [0.0, 0.0, 13.34], [0.0, 4.11, 13.34], [5.07, 6.17, 13.61], [2.95, 2.06, 13.66], [1.74, 4.61, 14.52], [1.74, 7.73, 14.52], [4.6, 3.62, 15.13], [4.6, 0.5, 15.13], [0.09, 6.17, 15.99], [2.21, 2.06, 16.04], [2.86, 0.0, 16.31], [2.86, 4.11, 16.31], [3.52, 6.17, 16.58], [5.63, 2.06, 16.63], [1.12, 4.61, 17.49], [1.12, 7.73, 17.49], [3.98, 3.62, 18.1], [3.98, 0.5, 18.1], [2.77, 6.17, 18.96], [0.65, 2.06, 19.01], [0.0, 0.0, 19.28], [0.0, 4.11, 19.28], [5.07, 6.17, 19.55], [2.95, 2.06, 19.6], [1.74, 4.61, 20.46], [1.74, 7.73, 20.46], [4.6, 3.63, 21.09], [4.6, 0.54, 21.04], [0.08, 6.13, 21.92], [2.26, 2.07, 22.14], [2.89, -0.0, 22.22], [2.88, 4.14, 22.3], [3.51, 6.17, 22.64], [5.62, 2.05, 22.65], [1.1, 4.54, 23.42], [1.04, 7.78, 23.29], [4.08, 3.6, 24.11], [4.1, 0.41, 24.02], [2.78, 6.14, 25.11], [0.42, 1.97, 25.18], [0.13, 16.3, 25.28], [0.07, 4.18, 25.29], [5.1, 6.21, 25.5], [2.81, 1.93, 25.34], [1.99, 4.13, 26.18], [1.82, 8.15, 26.15], [3.78, 12.2, 6.52], [3.78, 8.37, 6.52], [3.01, 14.4, 7.18], [0.65, 10.28, 7.11], [5.64, 8.34, 7.46], [5.64, 12.23, 7.46], [5.31, 14.39, 7.55], [2.93, 10.29, 7.59], [1.69, 12.82, 8.53], [1.69, 15.97, 8.53], [4.66, 11.9, 9.31], [4.66, 8.66, 9.31], [0.12, 14.4, 10.01], [2.22, 10.28, 10.05], [2.84, 8.25, 10.35], [2.84, 12.32, 10.35], [3.46, 14.4, 10.52], [5.64, 10.28, 10.72], [1.12, 12.84, 11.55], [1.12, 15.96, 11.55], [3.98, 11.84, 12.16], [3.98, 8.72, 12.16], [2.77, 14.4, 13.02], [0.65, 10.28, 13.07], [0.0, 8.23, 13.34], [0.0, 12.34, 13.34], [5.07, 14.4, 13.61], [2.95, 10.28, 13.66], [1.74, 12.84, 14.52], [1.74, 15.96, 14.52], [4.6, 11.84, 15.13], [4.6, 8.72, 15.13], [0.09, 14.4, 15.99], [2.21, 10.28, 16.04], [2.86, 8.23, 16.31], [2.86, 12.34, 16.31], [3.52, 14.4, 16.58], [5.63, 10.28, 16.63], [1.12, 12.84, 17.49], [1.12, 15.96, 17.49], [3.98, 11.84, 18.1], [3.98, 8.72, 18.1], [2.77, 14.4, 18.96], [0.65, 10.28, 19.01], [0.0, 8.23, 19.28], [0.0, 12.34, 19.28], [5.07, 14.4, 19.55], [2.95, 10.28, 19.6], [1.74, 12.84, 20.46], [1.74, 15.96, 20.46], [4.57, 11.82, 21.02], [4.57, 8.71, 21.06], [0.1, 14.42, 21.9], [2.23, 10.27, 22.04], [2.87, 8.2, 22.28], [2.85, 12.34, 22.21], [3.51, 14.39, 22.39], [5.61, 10.3, 22.53], [1.05, 12.78, 23.31], [1.14, 16.02, 23.37], [3.94, 11.92, 24.03], [3.95, 8.77, 24.13], [2.82, 14.37, 24.78], [0.44, 10.33, 24.92], [0.03, 8.18, 25.07], [5.71, 12.44, 25.17], [5.04, 14.39, 25.51], [2.69, 10.44, 25.45], [1.8, 12.73, 26.17], [2.06, 16.03, 26.16], [2.89, 15.97, 45.31], [0.43, 1.08, 45.31], [4.54, 3.06, 44.38], [1.67, 0.31, 44.31], [0.86, 15.48, 43.35], [2.48, 1.62, 43.37], [5.25, 1.6, 42.2], [3.81, 15.48, 42.21], [1.68, 3.05, 41.23], [4.54, 0.31, 41.2], [3.23, 1.01, 40.21], [0.12, 16.06, 40.21], [0.12, 2.35, 39.11], [3.23, 14.72, 39.1], [1.68, 0.31, 38.08], [4.54, 3.05, 38.11], [3.8, 1.8, 37.08], [5.28, 15.27, 37.08], [2.41, 15.27, 35.95], [0.94, 1.8, 35.95], [4.54, 0.31, 34.95], [1.68, 3.05, 34.92], [0.37, 14.72, 33.92], [2.99, 2.35, 33.92], [2.99, 16.06, 32.82], [0.36, 1.01, 32.82], [4.52, 3.02, 31.89], [1.67, 0.29, 31.82], [0.94, 15.46, 30.82], [2.42, 1.55, 30.79], [5.35, 1.57, 29.86], [3.6, 15.59, 29.57], [1.53, 3.19, 28.69], [4.38, 0.54, 28.78], [3.33, 1.6, 27.8], [5.53, 16.32, 27.63], [2.89, 10.49, 45.31], [0.43, 12.05, 45.31], [4.54, 14.03, 44.38], [1.67, 11.28, 44.31], [0.86, 9.99, 43.35], [2.48, 12.58, 43.37], [5.25, 12.57, 42.2], [3.81, 10.0, 42.21], [1.68, 14.02, 41.23], [4.54, 11.28, 41.2], [3.23, 11.98, 40.21], [0.12, 10.57, 40.21], [0.12, 13.31, 39.11], [3.23, 9.23, 39.1], [1.68, 11.28, 38.08], [4.54, 14.02, 38.11], [3.8, 12.77, 37.08], [5.28, 9.78, 37.08], [2.41, 9.78, 35.95], [0.94, 12.77, 35.95], [4.54, 11.28, 34.95], [1.68, 14.02, 34.92], [0.37, 9.23, 33.92], [2.99, 13.31, 33.92], [2.99, 10.57, 32.82], [0.36, 11.98, 32.82], [4.51, 14.02, 31.73], [1.68, 11.29, 31.83], [0.98, 10.0, 30.82], [2.37, 12.55, 30.78], [5.27, 12.63, 29.53], [4.23, 9.78, 29.24], [1.56, 14.25, 28.3], [5.14, 11.16, 28.53], [4.34, 11.61, 27.0], [1.03, 10.69, 28.01], [2.89, 5.0, 45.31], [0.43, 6.57, 45.31], [4.54, 8.54, 44.38], [1.67, 5.79, 44.31], [0.86, 4.51, 43.35], [2.48, 7.1, 43.37], [5.25, 7.09, 42.2], [3.81, 4.51, 42.21], [1.68, 8.54, 41.23], [4.54, 5.79, 41.2], [3.23, 6.49, 40.21], [0.12, 5.09, 40.21], [0.12, 7.83, 39.11], [3.23, 3.75, 39.1], [1.68, 5.79, 38.08], [4.54, 8.53, 38.11], [3.8, 7.28, 37.08], [5.28, 4.3, 37.08], [2.41, 4.3, 35.95], [0.94, 7.28, 35.95], [4.54, 5.79, 34.95], [1.68, 8.53, 34.92], [0.37, 3.75, 33.92], [2.99, 7.83, 33.92], [2.99, 5.09, 32.82], [0.36, 6.49, 32.82], [4.57, 8.53, 31.75], [1.67, 5.77, 31.85], [0.89, 4.52, 30.86], [2.41, 7.08, 30.89], [5.39, 6.78, 29.34], [3.61, 4.53, 29.92], [1.75, 8.32, 28.69], [4.36, 5.5, 28.63], [3.02, 6.23, 27.76], [5.15, 4.29, 27.57]], "largest_force_eV_per_A": 0.027}, "notes_on_the_results": {"warnings": ["The joined cell has rearranged, moving an atom of O in BaWO₄ by 1.3 Å, and another search could end elsewhere."]}, "run_times": ["structure search with the learned potential PET-MAD and D3 (248 atoms): 505 s on 16 vCPUs (Intel Xeon).", "r²SCAN+rVV10 potentials and edges of a bulk crystal in our DFT code, 2 runs (12 to 20 atoms): 6 to 13 s each on 16 vCPUs (AMD EPYC).", "HSE06 band edges of a bulk crystal in our DFT code (20 atoms): 16 s on 60 vCPUs (AMD EPYC).", "HSE06 band edges of a bulk crystal in our DFT code (12 atoms): 25 s on 16 vCPUs (Intel Xeon).", "r²SCAN+rVV10 relaxation of a slab in our DFT code, 3 runs (108 to 248 atoms): 107 to 1,579 s each on 16 vCPUs (AMD EPYC).", "r²SCAN+rVV10 single point of a slab in our DFT code, 3 runs (108 to 248 atoms): 55 to 450 s each on 16 vCPUs (AMD EPYC, Intel Xeon)."]}